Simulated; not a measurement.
{"film": "amorphous In–Sn–Zn oxide (In:Sn:Zn = 3:1:2)", "defect": "one H in an oxygen vacancy", "series": "Single H atoms in oxygen vacancies in amorphous In–Sn–Zn oxide (In:Sn:Zn = 3:1:2), from site to site", "method": "Plane-wave PAW DFT in our DFT code, at the one k-point (¼, ¼, ¼) and at the film's own fixed lattice. r²SCAN found the structures, with the middle of a smooth cutoff at 330 eV in the searches and then at 540 eV. HSE06, DD-PBE0 and HISS are single points at those structures, at 510 eV. DD-PBE0 has 1/ε∞ = 0.251 of exact exchange, by the film's calculated ε∞, and HISS is a double range-separated hybrid. An even number of electrons was relaxed without spin, and then tested for a lower magnetic state in r²SCAN, but in the hybrids only at saddles with a narrow gap. \"HSE06, relaxed\" is no single point, but has each structure converged again in HSE06. At each charge DFT relaxed starting structures about the site, and for a full shell that stayed there a learned potential proposed more. The lowest form at the site was taken, which needn't be the lowest in the cell. Where hops were searched, it then settled, step by step, into any lower minimum that it reaches with its electrons kept, either over less than 0.2 eV or, if that minimum is no hop away, by a way no higher than its lowest hop. Values are for the settled form unless they say otherwise. Only forms with the H on metal were searched, and a hydroxyl beside trapped electrons may lie lower, as one did by 1.1 eV in r²SCAN in a cell of amorphous SnO₂. Further electrons count as the defect's if a metal within 4.2 Å of the H has a good share of them, so their trap may be a new bond beside it. Some starts at −1 moved metals, an O or the H by 1 to 3 Å to make room for one, and how fast such a form arises is unknown. The learned potential followed up only the first round of those starts, and only where that gave a new or lower form. A hop moves an O or H by over 1.5 Å to another site, or changes what an H is bonded to. It keeps any trapped electrons at every minimum and saddle on its way, and in r²SCAN has a barrier back of at least 0.15 eV. Its barrier is r²SCAN's highest saddle over the start, with no zero-point energy or correction for images. Where it has several, those within 0.1 eV of that one were tested too, and some lower ones, as where its prefactor is large. Its rate adds the waiting time over any of them that lengthens the wait by a quarter or more in some method. An untested one may still be the slowest. A rate is along that one way, and counts no time in any minimum but the start. A hop's end may fall further. A single hop may be undone, so these aren't the activation energies of diffusion. Climbing-image nudged elastic bands (NEBs) ran towards the likeliest neighbouring minima. A saddle was sought at each hump, and any that converged was relaxed down both sides, until saddles, or NEBs with no hump, joined the two ends, or a few rounds had run. The lowest hops found are given, with each sort of end in turn. Rates are from harmonic transition-state theory with quantum modes and no thermal expansion, times Skodje and Truhlar's tunnelling factor for a parabolic barrier. A prefactor is one saddle's rate divided by exp(−barrier/kT), so it includes the zero-point energy, which the barrier leaves out. Every method's rate has r²SCAN's prefactor, in which any other mode within 15 cm⁻¹ of zero counts as 15. The modes are the whole cell's, at the lower cutoff. Structures and charges are r²SCAN's. A metal counts as bonded to O and to H within 2.65 and 2.45 Å for In, 2.6 and 2.35 Å for Sn and 2.5 and 2.25 Å for Zn. A bond to O is broken or made if it passes that by 0.15 Å on both sides. Coordinates are in Å from the O, the vacant site, the H or the middle of two H.", "film's_making": "The film is modelled by 6 cubic and periodic cells of 145 atoms, with no surface and no hydrogen of their own. They're fully oxidised (In at +3, Sn at +4, Zn at +2), so no cation dopes them, and they have no carriers. A learned potential cooled each from a melt, at 30 K/ps from 1,900 to 700 K, at no pressure. Its cations began mixed at random, and cells so small can't show whether they would separate. r²SCAN relaxed the cells to zero pressure, though a cube keeps a shear stress, mostly of 1 to 2 GPa, and aged them: it put a vacancy (neutral, and +2) or a proton at each O, or a hydride beside each metal atom, relaxed, undid that and relaxed again, and kept forms that were over 0.04 eV lower with no O–O or metal–metal bond. A wider search can still find lower ones. A sputtered or ALD film isn't made so, and its structure may differ.", "known_errors": "A random sample of defects was repeated, across some tens of amorphous oxides of In or Sn with various other cations. At the same structures, 55 r²SCAN barriers differed in VASP by 0.04 eV (root mean square; 5% of their mean). Against the RPA at the same structures, 227 barriers differed by 14% of their mean in r²SCAN, 8% in HSE06, 7% in DD-PBE0 and 18% in HISS (root mean squares). On average r²SCAN's were 7% lower, and HISS's 7% higher. The following tests are of the same methods in amorphous In–Ga–Zn oxides, and not in this film. At 34 sites r²SCAN's search was repeated with twice the effort and another seed. Of their 50 lowest barriers, 37 stayed within 0.05 eV. The rest moved by a median of 24%, and three several-fold, mostly as the defect began in another form. At the full cutoff and with opposite finite differences, 12 hops' r²SCAN prefactors moved by 0.08 of a decade (root mean square; 20%), but the harmonic approximation itself wasn't tested. Converged again in cells eight times as large, in r²SCAN at the lower cutoff, 61 barriers moved by 0.10 eV (root mean square; 12% of their mean), and most where the defect rearranges the film widely. Nine more had saddles whose filled level lay over r²SCAN's conduction edge or within 0.3 eV of it, and at least four of those ionised. Even with their electrons kept at the defect, the nine fell by 25% on average (17% in HSE06 at those structures), and two by over 75%.", "lab_check": "Nothing that this method gives for defects in this film has been checked against measurements. Against six measured amorphous oxides with Sn or Mg, HSE06's gaps were on average 31% too narrow, and HISS's and DD-PBE0's 12 and 15% off (root mean squares). What follows is of the same method in oxides of In, Ga and Zn alone. We found no measured barrier or rate that is known to be this defect's, so these values are unchecked. Models of films' anneals and transistors' drift that were built on like calculations have missed their tests against measurements.", "cell": {"atoms": "In30 Sn10 Zn20 O85", "side_Å": 12.29, "film's_density_g/cm³": 6.55}, "site": "cell 2, site 144 (In2SnZn), an O that was chosen at random, apart from its cell's others", "charges": [{"charge": "+1", "start": {"vacant_O_site_in_the_perfect_film": {"its_metals_(and_how_many_O_each_has)": "Zn at 1.98 Å (4 O), Sn at 2.12 Å (6 O), In at 2.16 Å (6 O), In at 2.39 Å (6 O)", "Bader_charge_e": -1.29, "electron's_potential_energy_over_the_mean_at_O_eV": -0.11}, "hydrogen_is": "H on metal", "hydrogen": [{"nearest_O_Å": 2.634, "its_metals": "Zn at 1.72 Å (3 O), In at 2.04 Å (5 O)", "Bader_charge_e": -0.48}]}, "search": "36 relaxations at neighbouring places, 16 NEBs and 19 saddles", "ionising": "It can give electrons to the conduction band, as it becomes a hydroxyl. In r²SCAN the lowest such way found has its top 1.32 eV over the start. That is only an upper bound, and has no rate, since the band lies well over its true edge at this k-point.", "hops": [{"hop": "H moves among the metals", "saddles_on_the_way": 1, "H_moves_Å": [3.04], "film's_change": {"furthest_move": "Zn by 0.87 Å", "move_over_0.5_Å": "1 Zn and 1 O", "bonds_broken": "1 Zn–O", "bonds_made": "1 In–O and 1 Zn–O"}, "saddle": {"its_unstable_mode_moves_most": "H", "hydrogen": [{"nearest_O_Å": 2.432, "its_metals": "Zn at 1.78 Å (3 O), Zn at 2.04 Å (3 O), In at 2.31 Å (6 O)", "Bader_charge_e": -0.45}], "atoms_within_3.5_Å_of_the_moving_H_xyz": "H 0.00 0.00 0.00; Zn 0.25 -0.86 -1.54; Zn -2.02 -0.23 -0.08; In 2.04 -0.45 1.00; O -1.46 0.10 -1.94; O 1.20 -2.11 -0.47; O 1.75 1.76 0.94; O 0.68 -1.57 2.19; O -0.88 2.69 -0.08; O -1.99 -1.92 0.95; In -1.21 -0.92 2.78; In -1.05 2.30 -2.06; In -0.17 -3.15 0.88; O -2.13 0.91 2.43; O 3.30 0.29 -0.69", "imaginary_wavenumber_cm⁻¹": 207}, "end": {"hydrogen_is": "H on metal", "hydrogen": [{"nearest_O_Å": 2.57, "its_metals": "Zn at 1.65 Å (3 O), In at 2.19 Å (5 O)", "Bader_charge_e": -0.44}]}, "end_over_the_start_eV": {"r²SCAN": 1.08, "HSE06": 1.19, "DD-PBE0": 1.2, "HISS": 1.39, "HSE06, relaxed": 1.2}, "barrier_eV": {"r²SCAN": 1.27, "HSE06": 1.32, "DD-PBE0": 1.33, "HISS": 1.46, "HSE06, relaxed": 1.32}, "barrier's_range_across_methods": {"eV": 0.19, "percent_of_their_mean": 14}, "zero-point_change_eV": -0.04, "rates": {"100 °C": {"prefactor_THz": 17.0, "log10_of_the_rate_per_second": {"r²SCAN": -3.9, "HSE06": -4.6, "DD-PBE0": -4.7, "HISS": -6.5, "HSE06, relaxed": -4.6}, "range_in_decades": 2.6, "H's_rate_over_D's": 1.3}, "250 °C": {"prefactor_THz": 14.0, "log10_of_the_rate_per_second": {"r²SCAN": 0.9, "HSE06": 0.4, "DD-PBE0": 0.4, "HISS": -0.9, "HSE06, relaxed": 0.4}, "range_in_decades": 1.8, "H's_rate_over_D's": 1.2}, "400 °C": {"prefactor_THz": 13.0, "log10_of_the_rate_per_second": {"r²SCAN": 3.6, "HSE06": 3.2, "DD-PBE0": 3.2, "HISS": 2.2, "HSE06, relaxed": 3.2}, "range_in_decades": 1.4, "H's_rate_over_D's": 1.2}}}, {"hop": "from H on metal to a hydroxyl", "saddles_on_the_way": 1, "H_moves_Å": [3.05], "film's_change": {"furthest_move": "Zn by 0.80 Å", "move_over_0.5_Å": "1 Zn", "bonds_broken": "1 In–O", "bonds_made": "1 Zn–O"}, "saddle": {"its_unstable_mode_moves_most": "H", "hydrogen": [{"nearest_O_Å": 1.466, "its_metals": "Zn at 1.69 Å (3 O), In at 1.89 Å (4 O)", "Bader_charge_e": -0.1}], "atoms_within_3.5_Å_of_the_moving_H_xyz": "H 0.00 0.00 0.00; O -0.97 -1.10 0.02; Zn 1.17 -1.21 -0.20; In 0.11 1.82 -0.47; O -1.88 1.55 -1.23; O 0.67 -2.12 -1.79; O -0.14 2.46 1.48; Sn -1.35 -1.83 -1.83; Zn -2.39 -1.38 1.28; O 0.37 1.63 -2.75; O 2.01 -2.36 1.03; O -2.96 0.47 1.61", "imaginary_wavenumber_cm⁻¹": 1192}, "end": {"hydrogen_is": "a hydroxyl", "hydrogen": [{"nearest_O_Å": 1.002, "next_O_Å": 1.64, "between_those_O_Å": 2.62, "nearest_O's_metals": "Zn at 2.01 Å (4 O), Sn at 2.12 Å (6 O), Zn at 2.17 Å (3 O)", "Bader_charge_e": 0.61}], "trapped_electrons": {"of_the_highest_filled_level": "Zn with 3 O has 19% (and gains 0.40 e), In with 4 O has 18% (and gains 0.64 e)", "closest_of_those_metals": "Zn–In at 2.76 Å, against 3.16 in the perfect film"}}, "end_over_the_start_eV": {"r²SCAN": 0.08, "HSE06": 0.01, "DD-PBE0": 0.02, "HISS": 0.22, "HSE06, relaxed": 0.0}, "barrier_eV": {"r²SCAN": 1.73, "HSE06": 1.77, "DD-PBE0": 1.79, "HISS": 1.96, "HSE06, relaxed": 1.77}, "barrier's_range_across_methods": {"eV": 0.23, "percent_of_their_mean": 13}, "zero-point_change_eV": -0.04, "rates": {"100 °C": {"prefactor_THz": 250.0, "log10_of_the_rate_per_second": {"r²SCAN": -9.0, "HSE06": -9.6, "DD-PBE0": -9.8, "HISS": -12.1, "HSE06, relaxed": -9.5}, "range_in_decades": 3.1, "H's_rate_over_D's": 2.7}, "250 °C": {"prefactor_THz": 120.0, "log10_of_the_rate_per_second": {"r²SCAN": -2.6, "HSE06": -3.0, "DD-PBE0": -3.2, "HISS": -4.8, "HSE06, relaxed": -2.9}, "range_in_decades": 2.2, "H's_rate_over_D's": 1.8}, "400 °C": {"prefactor_THz": 100.0, "log10_of_the_rate_per_second": {"r²SCAN": 1.0, "HSE06": 0.7, "DD-PBE0": 0.6, "HISS": -0.7, "HSE06, relaxed": 0.8}, "range_in_decades": 1.7, "H's_rate_over_D's": 1.6}}}]}], "note_on_the_runs": "A run of rough relaxations has up to four, with the time of all and the steps of the longest.", "run_times": ["rough r²SCAN relaxations of a search, in our DFT code, 9 runs (145 atoms): 402 to 1,040 s each on 4 vCPUs (AMD EPYC, Intel Xeon).", "rough r²SCAN bands, with their saddles and descents, in our DFT code, 16 runs (145 atoms): 211 to 3,293 s each on 4 vCPUs (AMD EPYC, Intel Xeon).", "r²SCAN saddle search and single point, in our DFT code, 3 runs (145 atoms): 357 to 535 s each on 8 vCPUs (Intel Xeon).", "single points in HSE06, DD-PBE0, HISS, with the search for lower states, in our DFT code, 4 runs (145 atoms): 41 to 108 s each on one H100.", "HSE06 saddle search and single point, in our DFT code, 2 runs (145 atoms): 27 to 31 s each on one H100.", "r²SCAN relaxation and single point, in our DFT code, 2 runs (145 atoms): 155 to 629 s each on 8 vCPUs (AMD EPYC, Intel Xeon).", "HSE06 relaxation and single point, in our DFT code, 2 runs (145 atoms): 23 to 27 s each on one H100.", "the whole cell's rough r²SCAN force constants, by finite differences, in our DFT code, 3 runs (145 atoms): 139 to 184 s each on one H100."]}